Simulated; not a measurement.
{"series": "Ag clusters on W(110), with half a layer of O in threefold hollows (2×1)", "what_changes": "the number of atoms", "about": "These values are gathered from the members' own records, and the series may have further members that aren't given here. A pair of members is compared in the methods that have both. The methods disagree on it if two put it in opposite orders, each by more than any stated margin, and it's otherwise too close to tell if one is within that margin. Signs are counted likewise. A percentage is null where the mean size is within the margin. Agreement between methods doesn't show that they're right.", "quantities": [{"quantity": "binding of the last atom, against a lone adatom, in eV", "methods_and_checks": ["Slab DFT in our DFT code, on the lowest flat and heaped clusters that a search with learned potentials and DFT found. Each semilocal method relaxed those, and any hybrid's or VASP's values are single points. A positive binding is a gain. One that breaks or much stretches a bond of the slab counts as reacted, and is used only where no other was found, or where most clusters react. A cluster is heaped if an atom sits on top of others, or stands over 1.2 Å above one and clearly further from the slab, so an upright one counts. Any other is called flat, and can be tilted, puckered or even three-dimensional. Either may be a saddle. This method missed our own marks against measurements. In r²SCAN+rVV10, dimers' binding on metals had a median error of 47% (0.09 eV; always guessing the measured median gives 34%), too strong in 6 of 14, with the right sign in 10 of 11 changes over 0.1 eV. Lone atoms' binding, nearly all on metals, had a median error of 26% (0.53 eV; always guessing the measured median gives 15%), too strong in 21 of 26, with the right sign in 48 of 62 changes over 0.1 eV. Whether the flat cluster of six is the lower gave the observed wetting in 50 of 59 pairs, and wrongly said 'wets' in 9 and 'does not wet' in 0, while guessing that metals alone are wetted gets 50. No nitride, silica or passivated face was among these. The search can miss a form's lowest cluster, and the slab, its mesh or a sheet's cell can be too small. A search of twice the effort from another seed, on 25 random pairs whose surface mostly stays intact, ended over 0.1 eV lower for 8 of 129 structures and as much higher for 1 (by at most 1.2 eV, or 11% of that one's binding against free atoms). It found 6 forms that the first hadn't, and missed 3. With a denser mesh (and a metal one layer thicker) or a wider sheet, the binding per atom of 12 clusters of four against free atoms moved by at most 0.09 eV (2%). Heaped less flat moved by at most 0.11 eV (10% of its mean size), but for one case whose new search missed the lowest heap, by 2.0 eV."], "members": [{"member": "2 atoms", "r²SCAN+rVV10": 0.23, "RPBE": 0.13, "PBEsol": 0.24}, {"member": "3 atoms", "r²SCAN+rVV10": 0.26, "RPBE": 0.13, "PBEsol": 0.27}, {"member": "4 atoms", "note": "Its own record lists doubts.", "r²SCAN+rVV10": -0.43, "RPBE": -0.11, "PBEsol": -0.39}, {"member": "5 atoms", "note": "Its flat form's atoms differ in height by 1.2 Å, so that form isn't a level layer. Its own record lists doubts.", "r²SCAN+rVV10": -0.07, "RPBE": 0.06, "PBEsol": -0.05}, {"member": "6 atoms", "note": "Its flat form's atoms differ in height by 1.2 Å, so that form isn't a level layer. Its own record lists doubts.", "r²SCAN+rVV10": 0.23, "RPBE": -0.14, "PBEsol": 0.05}], "agreement": {"margin": 0.05, "all methods": {"on_each_member's_sign": {"agree": 3, "disagree": 2}, "on_each_pair's_order": {"agree": 5, "disagree": 1, "too_close_to_tell": 4}}, "RPBE against r²SCAN+rVV10": {"on_each_member's_sign": {"agree": 3, "disagree": 2}, "on_each_pair's_order": {"agree": 5, "disagree": 1, "too_close_to_tell": 4}, "mean_difference": -0.03, "mean_absolute_difference_as_percent_of_the_mean_size": 86.1, "mean_absolute_difference_in_changes_between_members_as_percent_of_their_mean_size": 97.6}, "PBEsol against r²SCAN+rVV10": {"on_each_member's_sign": {"agree": 3, "disagree": 0, "too_close_to_tell": 2}, "on_each_pair's_order": {"agree": 7, "disagree": 0, "too_close_to_tell": 3}, "mean_difference": -0.02, "mean_absolute_difference_as_percent_of_the_mean_size": 21.3, "mean_absolute_difference_in_changes_between_members_as_percent_of_their_mean_size": 26.8}}}, {"quantity": "energy per atom over the bulk metal, in eV", "methods_and_checks": ["Slab DFT in our DFT code, on the lowest flat and heaped clusters that a search with learned potentials and DFT found. Each semilocal method relaxed those, and any hybrid's or VASP's values are single points. A positive binding is a gain. One that breaks or much stretches a bond of the slab counts as reacted, and is used only where no other was found, or where most clusters react. A cluster is heaped if an atom sits on top of others, or stands over 1.2 Å above one and clearly further from the slab, so an upright one counts. Any other is called flat, and can be tilted, puckered or even three-dimensional. Either may be a saddle. This method missed our own marks against measurements. In r²SCAN+rVV10, dimers' binding on metals had a median error of 47% (0.09 eV; always guessing the measured median gives 34%), too strong in 6 of 14, with the right sign in 10 of 11 changes over 0.1 eV. Lone atoms' binding, nearly all on metals, had a median error of 26% (0.53 eV; always guessing the measured median gives 15%), too strong in 21 of 26, with the right sign in 48 of 62 changes over 0.1 eV. Whether the flat cluster of six is the lower gave the observed wetting in 50 of 59 pairs, and wrongly said 'wets' in 9 and 'does not wet' in 0, while guessing that metals alone are wetted gets 50. No nitride, silica or passivated face was among these. The search can miss a form's lowest cluster, and the slab, its mesh or a sheet's cell can be too small. A search of twice the effort from another seed, on 25 random pairs whose surface mostly stays intact, ended over 0.1 eV lower for 8 of 129 structures and as much higher for 1 (by at most 1.2 eV, or 11% of that one's binding against free atoms). It found 6 forms that the first hadn't, and missed 3. With a denser mesh (and a metal one layer thicker) or a wider sheet, the binding per atom of 12 clusters of four against free atoms moved by at most 0.09 eV (2%). Heaped less flat moved by at most 0.11 eV (10% of its mean size), but for one case whose new search missed the lowest heap, by 2.0 eV."], "members": [{"member": "2 atoms", "r²SCAN+rVV10": 0.55, "RPBE": 0.33, "PBEsol": 0.51}, {"member": "3 atoms", "r²SCAN+rVV10": 0.5, "RPBE": 0.31, "PBEsol": 0.46}, {"member": "4 atoms", "note": "Its own record lists doubts.", "r²SCAN+rVV10": 0.64, "RPBE": 0.36, "PBEsol": 0.6}, {"member": "5 atoms", "note": "Its flat form's atoms differ in height by 1.2 Å, so that form isn't a level layer. Its own record lists doubts.", "r²SCAN+rVV10": 0.66, "RPBE": 0.36, "PBEsol": 0.62}, {"member": "6 atoms", "note": "Its flat form's atoms differ in height by 1.2 Å, so that form isn't a level layer. Its own record lists doubts.", "r²SCAN+rVV10": 0.62, "RPBE": 0.39, "PBEsol": 0.61}], "agreement": {"margin": 0.04, "all methods": {"on_each_member's_sign": {"agree": 5, "disagree": 0}, "on_each_pair's_order": {"agree": 4, "disagree": 0, "too_close_to_tell": 6}}, "RPBE against r²SCAN+rVV10": {"on_each_member's_sign": {"agree": 5, "disagree": 0}, "on_each_pair's_order": {"agree": 4, "disagree": 0, "too_close_to_tell": 6}, "mean_difference": -0.244, "mean_absolute_difference_as_percent_of_the_mean_size": 41.1, "mean_absolute_difference_in_changes_between_members_as_percent_of_their_mean_size": 68.3}, "PBEsol against r²SCAN+rVV10": {"on_each_member's_sign": {"agree": 5, "disagree": 0}, "on_each_pair's_order": {"agree": 7, "disagree": 0, "too_close_to_tell": 3}, "mean_difference": -0.034, "mean_absolute_difference_as_percent_of_the_mean_size": 5.7, "mean_absolute_difference_in_changes_between_members_as_percent_of_their_mean_size": 14.6}}}, {"quantity": "heaped less flat, for the whole cluster (positive if flat is lower), in eV", "methods_and_checks": ["Slab DFT in our DFT code, on the lowest flat and heaped clusters that a search with learned potentials and DFT found. Each semilocal method relaxed those, and any hybrid's or VASP's values are single points. A positive binding is a gain. One that breaks or much stretches a bond of the slab counts as reacted, and is used only where no other was found, or where most clusters react. A cluster is heaped if an atom sits on top of others, or stands over 1.2 Å above one and clearly further from the slab, so an upright one counts. Any other is called flat, and can be tilted, puckered or even three-dimensional. Either may be a saddle. This method missed our own marks against measurements. In r²SCAN+rVV10, dimers' binding on metals had a median error of 47% (0.09 eV; always guessing the measured median gives 34%), too strong in 6 of 14, with the right sign in 10 of 11 changes over 0.1 eV. Lone atoms' binding, nearly all on metals, had a median error of 26% (0.53 eV; always guessing the measured median gives 15%), too strong in 21 of 26, with the right sign in 48 of 62 changes over 0.1 eV. Whether the flat cluster of six is the lower gave the observed wetting in 50 of 59 pairs, and wrongly said 'wets' in 9 and 'does not wet' in 0, while guessing that metals alone are wetted gets 50. No nitride, silica or passivated face was among these. The search can miss a form's lowest cluster, and the slab, its mesh or a sheet's cell can be too small. A search of twice the effort from another seed, on 25 random pairs whose surface mostly stays intact, ended over 0.1 eV lower for 8 of 129 structures and as much higher for 1 (by at most 1.2 eV, or 11% of that one's binding against free atoms). It found 6 forms that the first hadn't, and missed 3. With a denser mesh (and a metal one layer thicker) or a wider sheet, the binding per atom of 12 clusters of four against free atoms moved by at most 0.09 eV (2%). Heaped less flat moved by at most 0.11 eV (10% of its mean size), but for one case whose new search missed the lowest heap, by 2.0 eV."], "members": [{"member": "3 atoms", "r²SCAN+rVV10": 0.72, "RPBE": 0.27, "PBEsol": 0.67}, {"member": "4 atoms", "note": "Its own record lists doubts.", "r²SCAN+rVV10": -0.18, "RPBE": -0.61, "PBEsol": -0.39}, {"member": "5 atoms", "note": "Its flat form's atoms differ in height by 1.2 Å, so that form isn't a level layer. Its own record lists doubts.", "r²SCAN+rVV10": -0.04, "PBEsol": -0.25}, {"member": "6 atoms", "note": "Its flat form's atoms differ in height by 1.2 Å, so that form isn't a level layer. Its own record lists doubts.", "r²SCAN+rVV10": 0.0, "PBEsol": -0.05}], "agreement": {"margin": 0.05, "all methods": {"on_each_member's_sign": {"agree": 2, "disagree": 0, "too_close_to_tell": 2}, "on_each_pair's_order": {"agree": 5, "disagree": 0, "too_close_to_tell": 1}}, "PBEsol against r²SCAN+rVV10": {"on_each_member's_sign": {"agree": 2, "disagree": 0, "too_close_to_tell": 2}, "on_each_pair's_order": {"agree": 5, "disagree": 0, "too_close_to_tell": 1}, "mean_difference": -0.13, "mean_absolute_difference_as_percent_of_the_mean_size": 55.3, "mean_absolute_difference_in_changes_between_members_as_percent_of_their_mean_size": 23.4}, "RPBE against r²SCAN+rVV10": {"on_each_member's_sign": {"agree": 2, "disagree": 0}, "on_each_pair's_order": {"agree": 1, "disagree": 0}, "mean_difference": -0.44, "mean_absolute_difference_as_percent_of_the_mean_size": 97.8, "mean_absolute_difference_in_changes_between_members_as_percent_of_their_mean_size": 2.2}}}]}